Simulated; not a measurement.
{"subject": "a clean grain boundary", "material": "IrAl (CsCl type)", "boundary": "Σ77 (645)[11-2] symmetric tilt boundary", "method": "Plane-wave PAW DFT in our DFT code, at 0 K, without vibrations or spin–orbit coupling. The cell is a periodic bicrystal of 140 atoms, with two equivalent boundaries about 12 Å apart. r²SCAN relaxed its atoms (to 0.01 eV/Å, from a shaken start in place of the program's test for saddles) and its third vector, with the other two held at r²SCAN's bulk lattice. The boundary's energy is the bicrystal's excess over the perfect crystal, on the same k-points in the plane. The work of separation is the energy to part one boundary into two faces in the same repeat, so it has no plastic work and no larger reconstruction. The faces are as the cut leaves them, and may keep part of the boundary. r²SCAN relaxed the faces on a coarser mesh, and their energy is on the bicrystal's. The values in PBEsol and RPBE are single points on r²SCAN's structures, scaled evenly to each method's own bulk volume. The bicrystal's mesh has 44 k-points, a Gaussian smearing of 0.15 eV is extrapolated to none, and the smooth cutoff's middle is 570 eV in r²SCAN, 450 eV in PBEsol and 450 eV in RPBE. The search for lower electronic states was on for these energies.", "search": "Potentials only proposed the structures. 734 trials, many with annealing, varied the grains' slide and the boundary's number of atoms, in one coincidence cell alone, at the crystal's own composition. Most ran on the learned potential NEP89, and the learned potential PET-MAD ranked the best. The first two searches, which were independent, ended on the same energy. r²SCAN relaxed 3 candidates, and this is the lowest that ended soundly, or the simplest within 0.003 J/m² plus 0.7% of it. The cut is the weakest that the potential found among 116 flat and wavy ones, with the two weakest compared in r²SCAN.", "lab_check": "Our energies of conducting compounds' boundaries have no lab check, as we found no usable measurement.", "our_tests": "These are of samples from all our crystals. Of 62 boundaries searched again, about three times as long and from other seeds, 4 fell by 3 to 5% in energy and no other by over 1%. In 30, grains 1.7 times as thick changed the energy by 1.3% on average (at most 6.5%), and the excess volume by 0.03 Å (10% of its mean). Relaxing 13 again, with no symmetry and the program's own tolerances and test for saddles, left 12 within 0.5%, while one grain of the other transformed. On six, VASP's r²SCAN was within 3% of our DFT code's in the work of separation, and in the energy within 4%, or 0.003 J/m² for a twin of 0.02.", "doubts": ["Its work of separation is an upper bound, as a larger repeat or a further search may find a weaker cut."], "geometry": {"relation": "The upper grain is the lower one turned by 180° about the boundary's normal.", "disorientation_deg": 55.1, "lower_grain's_directions": {"x": "[11-2]", "y": "[-13 17 2]"}, "r²SCAN_lattice_constants_A": [2.994, 2.994, 2.994], "in_series": ["symmetric tilt about [11-2], at 161.4° (the tilt angle, which is 0° on (1-10))"]}, "boundary_energy_J_m2": {"r²SCAN": 1.72, "PBEsol": 1.672, "RPBE": 1.466}, "work_of_separation_J_m2": {"r²SCAN": 3.35, "PBEsol": 3.53, "RPBE": 2.72}, "agreement": "The methods agree on the sign of the boundary's energy, and span 15% of r²SCAN's value. The methods agree on the sign of the work of separation, and span 24% of r²SCAN's value.", "r²SCAN_form": {"about": "A bond joins unlike atoms within 3.24 Å, so any between like atoms go uncounted. An atom is disturbed if its nearest shells, of twelve or more atoms, lie, as a root mean square, over a tenth of the shortest bond from their places in either grain. A hole's radius is the distance from its middle to the nearest nucleus. Counts are for one boundary.", "excess_volume_A3_per_A2": 0.47, "repeat_in_coincidence_cells": 1, "repeat's_area_A2": 78.6, "the_boundary's_plane_is": "no mirror or glide plane", "disturbed_atoms_per_nm2": 33.1, "net_bonds_missing_per_nm2": 12.7, "bonds_cut_in_separation_per_nm2": 25.4, "shortest_distances_A": {"bicrystal": {"Al–Al": 2.38, "Al–Ir": 2.43, "Ir–Ir": 2.57}, "bulk": {"Al–Al": 2.99, "Al–Ir": 2.59, "Ir–Ir": 2.99}}, "roomiest_hole's_radius_A": {"bicrystal": 2.25, "bulk": 1.67}}, "r²SCAN_sites": {"about": "The 12 most disturbed of the boundary's unlike sites, and then the bulk's.", "columns": ["element", "height_over_the_boundary_A", "in_each_repeat", "bonds", "shortest_bond_A", "mean_bond_A", "voronoi_volume_A3", "bader_charge_e"], "rows": [["Ir", -0.14, 1, 7, 2.59, 2.64, 15.4, -2.29], ["Ir", -0.14, 1, 6, 2.44, 2.54, 13.7, -2.47], ["Al", -0.13, 1, 10, 2.57, 2.87, 16.9, 2.11], ["Al", -0.1, 1, 6, 2.48, 2.6, 14.7, 2.16], ["Ir", -0.2, 1, 9, 2.72, 2.79, 16.8, -2.03], ["Al", -0.09, 1, 8, 2.6, 2.75, 15.9, 2.12], ["Ir", -0.93, 1, 8, 2.5, 2.72, 16.2, -2.82], ["Al", 1.05, 1, 7, 2.43, 2.59, 13.2, 2.18], ["Al", -1.33, 1, 7, 2.43, 2.58, 13.1, 2.2], ["Al", 1.13, 1, 7, 2.56, 2.72, 15.1, 2.07], ["Ir", -1.41, 1, 7, 2.46, 2.63, 13.9, -2.17], ["Ir", 1.16, 1, 7, 2.45, 2.63, 13.9, -2.24], ["Ir", "bulk", null, 8, 2.59, 2.59, 13.4, -2.33], ["Al", "bulk", null, 8, 2.59, 2.59, 13.4, 2.33]]}, "r²SCAN_other_forms": [{"repeat_in_coincidence_cells": 1, "boundary_energy_J_m2": 1.729, "excess_volume_A3_per_A2": 0.5}, {"repeat_in_coincidence_cells": 1, "boundary_energy_J_m2": 1.764, "excess_volume_A3_per_A2": 0.48}], "r²SCAN_structure": {"about": "The relaxed bicrystal, in Cartesian Å. One boundary lies at z = 12.41, and the other at about 0.", "cell": [[7.333, 0.0, 0.0], [1.222, 10.724, 0.0], [0.0, 0.0, 24.822]], "atoms": ["Al 2.42 5.57 1.05", "Al 6.12 3.44 1.13", "Ir 4.85 9.87 1.16", "Al 2.26 1.40 1.26", "Ir 1.16 7.85 1.31", "Ir 4.91 5.71 1.66", "Al 7.33 10.03 1.77", "Ir 1.19 3.60 2.00", "Al 3.63 7.94 2.27", "Ir 4.81 1.53 2.33", "Al 7.30 5.87 2.44", "Ir 2.39 10.18 2.68", "Al 3.65 3.74 2.70", "Al 7.28 1.63 3.02", "Ir 6.09 8.07 3.06", "Ir 2.43 5.99 3.44", "Al 4.84 10.30 3.57", "Ir 6.08 3.86 3.66", "Al 1.19 8.22 3.84", "Ir 2.38 1.80 4.01", "Al 4.89 6.10 4.17", "Ir 7.30 10.44 4.38", "Al 1.18 4.00 4.50", "Ir 3.64 8.32 4.78", "Al 4.84 1.93 4.84", "Ir 7.31 6.23 5.05", "Al 2.41 10.57 5.21", "Ir 3.63 4.15 5.37", "Al 6.09 8.46 5.56", "Ir 7.29 2.06 5.71", "Al 2.42 6.38 5.94", "Ir 4.86 10.70 6.07", "Al 6.08 4.28 6.18", "Ir 1.19 8.61 6.42", "Al 2.40 2.21 6.56", "Ir 4.86 6.51 6.76", "Al 6.08 0.11 6.93", "Ir 1.18 4.44 7.07", "Al 3.64 8.74 7.29", "Ir 4.86 2.34 7.37", "Al 7.30 6.67 7.62", "Ir 1.19 0.23 7.77", "Al 3.61 4.56 7.95", "Ir 6.08 8.88 8.13", "Al 7.32 2.46 8.29", "Ir 2.41 6.80 8.46", "Al 3.64 0.38 8.59", "Ir 6.08 4.69 8.69", "Al 1.19 9.04 9.01", "Ir 2.41 2.60 9.07", "Al 4.84 6.92 9.41", "Ir 6.08 0.53 9.44", "Al 1.20 4.81 9.69", "Ir 3.66 9.13 9.83", "Al 4.87 2.75 9.87", "Ir 7.29 7.07 10.14", "Al 1.17 0.67 10.44", "Ir 3.61 4.96 10.46", "Al 6.07 9.27 10.80", "Ir 7.35 2.86 10.82", "Al 2.42 7.17 10.98", "Ir 3.64 0.85 11.00", "Al 6.09 5.12 11.08", "Ir 1.16 9.43 11.48", "Ir 4.85 7.28 12.22", "Ir 1.16 5.29 12.27", "Ir 4.90 3.19 12.27", "Al 2.34 2.99 12.29", "Al 3.59 9.68 12.31", "Al 6.17 0.92 12.32", "Al 6.13 5.16 13.46", "Al 2.44 7.28 13.54", "Ir 3.70 0.85 13.57", "Al 6.30 9.32 13.68", "Ir 7.40 2.88 13.72", "Ir 3.65 5.02 14.07", "Al 1.23 0.69 14.18", "Ir 7.36 7.13 14.41", "Al 4.92 2.78 14.68", "Ir 3.74 9.19 14.74", "Al 1.25 4.85 14.85", "Ir 6.16 0.55 15.09", "Al 4.91 6.99 15.11", "Al 1.28 9.10 15.43", "Ir 2.47 2.65 15.47", "Ir 6.13 4.74 15.85", "Al 3.72 0.42 15.98", "Ir 2.48 6.86 16.07", "Al 7.37 2.51 16.25", "Ir 6.17 8.92 16.42", "Al 3.67 4.62 16.58", "Ir 1.26 0.28 16.79", "Al 7.37 6.73 16.91", "Ir 4.92 2.40 17.19", "Al 3.72 8.79 17.25", "Ir 1.24 4.49 17.46", "Al 6.15 0.16 17.62", "Ir 4.92 6.57 17.78", "Al 2.47 2.26 17.97", "Ir 1.27 8.66 18.12", "Al 6.14 4.35 18.35", "Ir 3.70 0.02 18.48", "Al 2.48 6.44 18.59", "Ir 7.37 2.12 18.83", "Al 6.16 8.52 18.97", "Ir 3.69 4.22 19.18", "Al 2.47 10.62 19.34", "Ir 7.37 6.29 19.49", "Al 4.91 1.99 19.70", "Ir 3.70 8.38 19.78", "Al 1.25 4.06 20.03", "Ir 7.36 10.50 20.18", "Al 4.94 6.16 20.36", "Ir 2.48 1.85 20.54", "Al 1.24 8.27 20.70", "Ir 6.14 3.92 20.87", "Al 4.92 10.35 21.00", "Ir 2.47 6.04 21.10", "Al 7.36 1.69 21.42", "Ir 6.14 8.12 21.48", "Al 3.71 3.80 21.82", "Ir 2.48 10.20 21.85", "Al 7.35 5.92 22.10", "Ir 4.89 1.59 22.24", "Al 3.68 7.98 22.28", "Ir 1.26 3.65 22.55", "Al 7.39 10.05 22.85", "Ir 4.95 5.76 22.87", "Al 2.49 1.46 23.21", "Ir 1.20 7.86 23.23", "Al 6.14 3.55 23.39", "Ir 4.92 9.88 23.41", "Al 2.46 5.61 23.49", "Ir 7.40 1.29 23.89", "Ir 3.70 3.45 24.63", "Ir 7.40 5.44 24.68", "Ir 3.66 7.54 24.68", "Al 6.22 7.74 24.70", "Al 4.97 1.04 24.72", "Al 2.38 9.80 24.73"]}, "run_times": ["search for the boundary's low forms, on the learned potential NEP89 (in LAMMPS) and the learned potential PET-MAD, 2 runs: 541 to 561 s each on 16 vCPUs (AMD EPYC, Intel Xeon).", "r²SCAN relaxation of the bulk, in our DFT code (2 atoms): 16 s on 16 vCPUs (AMD EPYC).", "r²SCAN relaxation of one form of the boundary, with single points of it and of the perfect crystal, in our DFT code, 3 runs (140 atoms): 272 to 666 s each on 32 vCPUs (AMD EPYC, Intel Xeon).", "r²SCAN single points of the bicrystal and the perfect crystal, in our DFT code, 3 runs (140 atoms): 1,174 to 2,287 s each on 32 vCPUs (AMD EPYC).", "search for the weakest cut, on the learned potential PET-MAD (140 atoms): 253 s on 16 vCPUs (AMD EPYC).", "r²SCAN relaxation and single point of the cleaved cell, in our DFT code, 2 runs (140 atoms): 1,169 to 1,762 s each on 32 vCPUs (AMD EPYC, Intel Xeon).", "PBEsol relaxation of the bulk, in our DFT code (2 atoms): 14 s on 16 vCPUs (AMD EPYC).", "PBEsol single points of the bicrystal and the perfect crystal, in our DFT code (140 atoms): 621 s on 32 vCPUs (AMD EPYC).", "PBEsol single point of the cleaved cell, in our DFT code (140 atoms): 471 s on 32 vCPUs (AMD EPYC).", "RPBE relaxation of the bulk, in our DFT code (2 atoms): 12 s on 16 vCPUs (AMD EPYC).", "RPBE single points of the bicrystal and the perfect crystal, in our DFT code (140 atoms): 976 s on 32 vCPUs (Intel Xeon).", "RPBE single point of the cleaved cell, in our DFT code (140 atoms): 450 s on 32 vCPUs (AMD EPYC)."]}